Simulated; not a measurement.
{"material": "Fm-3m TiN(100) on P4/nmm NdSF(001)", "family": "metals on semiconductors and insulators", "design": {"substrate": "NdSF", "film": "TiN", "fit": 1}, "method": "One abrupt interface between two stoichiometric slabs in vacuum, at 0 K, with the film strained to the substrate. Indices are on the axes of each space group's standard setting. Each crystal was relaxed beforehand in r²SCAN+rVV10 in VASP. The learned potential PET-MAD ranked its faces and endings, and with D3 chose the arrangement, and but for magnetic metals and some other magnets set the film's thinning and inner displacements and each slab's far face, which DFT holds as they are. r²SCAN+rVV10 in our DFT code (PAW, 480 eV, dipole correction) relaxed up to 6 Å on each side of the interface, and the same atoms of each slab alone, for up to three pairs of endings. The values are those of the pair with the highest work of separation less the cost of its two cuts, which is the potential's less what the bare slabs gain in DFT. Band edges are those of the unstrained bulk crystals in HSE06, plus any spin–orbit shift from r²SCAN in VASP, lined up by the atoms' potentials in each slab's middle, and followed to the interface along any field there.", "check_against_measurements": {"summary": "The barriers were compared with published measurements on 249 pairs, whatever face was measured and with a pair's two barriers related by its measured gap, and were 0.45 eV off for electrons and 0.53 for holes (root mean square), with the largest misses on wide gaps. Their differences between two substrates under one metal beat predicting none, though for electrons only narrowly without the gaps of over 5 eV, but those between two metals on one substrate didn't: they were 0.44 eV off against 0.38, though 70% of those measured at 0.2 eV or more had the right sign. The works were compared with those of 62 pairs, mostly from liquid drops on ceramics or glass and then raised by 28% (the median by which the solid metals' calculated surface energies exceed their liquids' measured surface tensions), and were 0.76 J/m² too high on average, most of all on nitrides, SiC and diamond, and their differences were worse than predicting none (1.04 against 0.54 J/m²). The dipole is unchecked. Where two metals' barriers were calculated to differ by 0.65 eV or more, the measured difference was typically a third of that, so a ranking of metals is the calculation's, and may not hold in real contacts. The 25 electron barriers that were calculated at 0.6 eV or less, with 1.5 eV or more for holes, were 0.5 eV too low on average. About a fifth of the library was added after this comparison: most of its magnets, ordered alloys and semimetals, every crystal of over 24 atoms, and those with Pr, Nd or a noble gas. Eleven electron barriers with those metals, seven of them Cr's, were then 0.77 eV off, or 0.43 without Cr on BN, which was 2.2 eV too low. Three more were stopped unfinished.", "properties": {"electron barrier": {"bar": "missed, with an error in a change of substrate of 0.63 eV, against a bar of 0.40 and 1.31 for predicting no change", "least_change_taken_as_resolved": "0.65 eV"}, "hole barrier": {"bar": "missed, with an error in a change of substrate of 0.80 eV, against a bar of 0.40 and 1.71 for predicting no change", "least_change_taken_as_resolved": "0.8 eV"}}, "failed": {"a barrier's change between two metals on one substrate": "an error of 0.44 eV, against a bar of 0.40 and 0.38 for predicting no change", "work of separation": "an error in a change of 1.04 J/m², against a bar of 0.45 and 0.54 for predicting no change"}}, "known_limit": "Against measurements of liquid metals on crystals with a gap, this method's works of separation did worse than predicting no change. They are those of ideal, clean faces, and can be many times the measured ones, above all on diamond, SiC and nitrides.", "warnings": ["The 4f electrons of Nd are held in the core, as for a trivalent atom, by pslibrary's PAW files with an added f projector that was set by agreement with VASP.", "In real NdSF, 4f levels can lie inside this gap, which may then be narrower, and neither code has them.", "Nothing tests how far the two crystals would react in time, or whether this interface could be grown. Other faces, endings or oxygen contents can give very different values."], "caution": "Some of these results are doubtful; see the notes after them.", "substrate": {"formula": "NdSF", "space_group": "P4/nmm", "lattice_lengths_A": [3.932, 3.932, 6.899], "face": "(001)", "cells_in_the_ending": 1, "outer_planes_before_relaxing": "S, Nd at 0.9 Å, F₂ at 2.4 Å", "on_the_relaxed_bare_face": "each element's outermost atom lies at a depth of 0.0 Å for S, 0.9 Å for Nd and 2.5 Å for F", "hse06_gap_eV": 2.05, "r2scan_rvv10_gap_without_spin_orbit_coupling_eV": 1.61, "spin_orbit_coupling_included": true, "bare_ionisation_energy_eV": 6.93, "bare_electron_affinity_eV": 4.88}, "film": {"formula": "TiN", "space_group": "Fm-3m", "lattice_lengths_A": [4.233, 4.233, 4.233], "face": "(100)", "cells_in_the_ending": 1, "outer_planes_before_relaxing": "TiN, TiN at 2.1 Å", "on_the_relaxed_bare_face": "each element's outermost atom lies at a depth of 0.0 Å for N and 0.2 Å for Ti", "note": "The lattice lengths are the unstrained crystal's, and the bare levels the strained film's.", "bare_work_function_eV": 2.8}, "fit": "9 cells of TiN(100) on 5 of NdSF(001), with [01-1] along [120], in 77.3 Å² and 198 atoms; the film is strained by −2.1% and −2.1% in the plane and +0.9% along its normal", "values": {"electron_barrier_eV": -0.42, "hole_barrier_eV": 2.47, "work_of_separation_J_per_m2": 0.68, "shortest_distance_across_A": 2.94, "interface_dipole_eV": -1.66}, "standard_errors": {"electron_barrier_eV": 0.42, "hole_barrier_eV": 0.42, "interface_dipole_eV": 0.42}, "definitions": {"electron_barrier_eV": "The substrate's conduction edge less the Fermi level.", "hole_barrier_eV": "The Fermi level less the substrate's valence edge.", "work_of_separation_J_per_m2": "The energy to part the interface into two relaxed slabs, with the film still strained.", "shortest_distance_across_A": "The shortest distance between an atom of the substrate and one of the film.", "interface_dipole_eV": "How far joining raises the film's levels against the substrate's, from where a common vacuum level puts them.", "standard_errors": "Rough allowances for tied endings, a field in a slab, charge in r²SCAN's bands or a semimetal's gap on the k-mesh. They aren't statistical, and leave out the method's own error."}, "search": ["the learned potential PET-MAD, with D3's dispersion, relaxed 32 placings, and has a work of separation of 0.86 J/m² for this one", "NdSF ends, before relaxing and in one cell of its face, in S, Nd at 0.9 Å, F₂ at 2.4 Å", "TiN ends, before relaxing and in one cell of its face, in TiN, TiN at 2.1 Å", "the potential has no spin, and was given La in place of Nd"], "other_endings": [], "bonding": "shortest distance across 2.94 Å (Ti–S, the film's atom first); contacts within 1.17 times their covalent radii and 0.7 Å of both atoms' shortest: Ti–S 5.2 per nm² at 2.94–2.95 Å, Ti–Nd 2.6 per nm² at 4.04–4.22 Å", "structure": {"cell_A": [[3.932, 7.864, 0.0], [-7.864, 3.932, 0.0], [0.0, 0.0, 46.08]], "symbols": "S Nd F F Nd S S Nd F F Nd S S Nd F F Nd S S Nd F F Nd S S Nd F F Nd S S Nd F F Nd S S Nd F F Nd S S Nd F F Nd S S Nd F F Nd S S Nd F F Nd S S Nd F F Nd S S Nd F F Nd S S Nd F F Nd S S Nd F F Nd S S Nd F F Nd S Ti N Ti N Ti N Ti N Ti N Ti N Ti N Ti N Ti N Ti N Ti N Ti N Ti N Ti N Ti N Ti N Ti N Ti N Ti N Ti N Ti N Ti N Ti N Ti N Ti N Ti N Ti N Ti N Ti N Ti N Ti N Ti N Ti N Ti N Ti N Ti N Ti N Ti N Ti N Ti N Ti N Ti N Ti N Ti N Ti N Ti N Ti N Ti N Ti N Ti N Ti N Ti N Ti N Ti N", "substrate_atoms": 90, "positions_from_the_learned_potential_A": [[-1.96, 3.93, 6.63], [-3.93, 5.89, 7.58], [-3.93, 3.93, 9.24], [-1.96, 5.89, 9.24], [-1.97, 3.93, 10.88], [-3.93, 5.9, 11.78], [-1.97, 3.93, 13.83], [-3.93, 5.9, 14.68], [-3.93, 3.93, 16.26], [-1.97, 5.9, 16.26], [-1.97, 3.93, 17.83], [-3.93, 5.9, 18.68], [-1.97, 3.93, 20.73], [-3.93, 5.89, 21.57], [-3.93, 3.91, 23.31], [-1.98, 5.89, 23.3], [-1.96, 3.93, 24.86], [-4.0, 5.82, 25.94], [-1.96, 7.86, 6.63], [-3.93, 9.82, 7.58], [-3.93, 7.86, 9.24], [-1.96, 9.83, 9.24], [-1.97, 7.86, 10.88], [-3.93, 9.83, 11.78], [-1.97, 7.86, 13.83], [-3.93, 9.83, 14.68], [-3.93, 7.86, 16.26], [-1.97, 9.83, 16.26], [-1.97, 7.86, 17.83], [-3.93, 9.83, 18.68], [-1.97, 7.86, 20.73], [-3.93, 9.83, 21.58], [-3.93, 7.84, 23.3], [-1.94, 9.83, 23.3], [-1.96, 7.86, 24.85], [-3.93, 9.83, 25.82], [-5.89, 3.93, 6.63], [0.01, 1.96, 7.58], [-3.93, 11.79, 9.24], [-5.89, 5.89, 9.24], [-5.9, 3.93, 10.88], [0.0, 1.97, 11.78], [-5.9, 3.93, 13.83], [0.0, 1.97, 14.68], [0.0, 0.0, 16.26], [-5.9, 5.9, 16.26], [-5.9, 3.93, 17.83], [0.0, 1.97, 18.68], [-5.9, 3.93, 20.73], [0.0, 1.97, 21.57], [0.01, 0.02, 23.3], [-5.9, 5.9, 23.29], [-5.9, 3.94, 24.85], [0.07, 2.05, 25.94], [-5.89, 7.86, 6.63], [0.01, 5.89, 7.58], [0.01, 3.93, 9.24], [1.97, 5.89, 9.24], [-5.9, 7.86, 10.88], [0.0, 5.9, 11.78], [1.97, 3.93, 13.83], [0.0, 5.9, 14.68], [0.0, 3.93, 16.26], [1.97, 5.9, 16.26], [1.97, 3.93, 17.83], [0.0, 5.9, 18.68], [1.97, 3.93, 20.73], [-0.0, 5.9, 21.57], [0.0, 3.95, 23.31], [1.94, 5.9, 23.29], [-5.9, 7.86, 24.85], [-0.08, 5.97, 25.94], [1.97, 7.86, 6.63], [0.01, 9.82, 7.58], [0.01, 7.86, 9.24], [-1.96, 1.96, 9.24], [1.97, 7.86, 10.88], [-3.93, 1.97, 11.78], [1.97, 7.86, 13.83], [-3.93, 1.97, 14.68], [0.0, 7.86, 16.26], [-1.97, 1.97, 16.26], [1.97, 7.86, 17.83], [-3.93, 1.97, 18.68], [1.97, 7.86, 20.73], [0.0, 9.83, 21.57], [0.0, 7.86, 23.29], [-1.95, 1.97, 23.3], [1.96, 7.86, 24.85], [0.09, 9.77, 25.94], [-3.93, 9.84, 39.24], [1.97, 5.25, 39.45], [1.96, 5.25, 37.22], [-3.93, 9.84, 37.24], [-3.93, 9.84, 35.13], [1.97, 5.25, 35.1], [1.96, 5.25, 32.95], [-3.93, 9.84, 33.02], [-3.93, 9.84, 30.9], [1.96, 5.25, 30.86], [1.97, 5.26, 28.86], [-3.93, 9.84, 28.78], [-6.55, 4.6, 39.24], [3.28, 7.88, 39.45], [3.28, 7.87, 37.22], [-6.55, 4.6, 37.24], [-6.55, 4.6, 35.13], [3.28, 7.88, 35.1], [3.27, 7.88, 32.95], [-6.55, 4.6, 33.0], [-6.54, 4.61, 30.85], [3.28, 7.87, 30.86], [3.28, 7.87, 28.86], [-6.55, 4.57, 28.66], [-5.24, 7.22, 39.24], [0.66, 2.63, 39.45], [0.65, 2.63, 37.22], [-5.24, 7.22, 37.24], [-5.24, 7.22, 35.13], [0.66, 2.63, 35.1], [0.65, 2.63, 32.94], [-5.24, 7.22, 33.0], [-5.26, 7.2, 30.85], [0.65, 2.63, 30.82], [0.63, 2.61, 28.75], [-5.25, 7.24, 28.66], [-1.31, 8.53, 39.24], [-3.28, 7.88, 39.45], [-3.28, 7.87, 37.22], [-1.31, 8.53, 37.24], [-1.31, 8.53, 35.13], [-3.27, 7.88, 35.1], [-3.28, 7.87, 32.95], [-1.31, 8.53, 33.0], [-1.3, 8.52, 30.85], [-3.28, 7.87, 30.86], [-3.28, 7.88, 28.86], [-1.33, 8.52, 28.66], [-3.93, 3.29, 39.24], [-1.97, 10.5, 39.45], [-1.97, 10.5, 37.22], [-3.93, 3.29, 37.24], [-3.93, 3.29, 35.13], [-1.96, 10.5, 35.1], [-1.96, 10.5, 32.95], [-3.93, 3.29, 33.01], [-3.94, 3.29, 30.87], [-1.97, 10.49, 30.86], [-1.97, 10.49, 28.86], [-3.93, 3.31, 28.71], [-2.62, 5.91, 39.24], [-4.59, 5.25, 39.45], [-4.59, 5.25, 37.22], [-2.62, 5.91, 37.24], [-2.62, 5.91, 35.13], [-4.59, 5.25, 35.1], [-4.59, 5.26, 32.94], [-2.62, 5.91, 33.01], [-2.62, 5.91, 30.87], [-4.58, 5.26, 30.82], [-4.57, 5.27, 28.75], [-2.6, 5.9, 28.71], [1.31, 7.22, 39.24], [-0.66, 6.57, 39.45], [-0.66, 6.56, 37.22], [1.31, 7.22, 37.24], [1.31, 7.22, 35.13], [-0.65, 6.56, 35.1], [-0.66, 6.56, 32.94], [1.31, 7.22, 33.0], [1.3, 7.23, 30.85], [-0.65, 6.56, 30.82], [-0.64, 6.54, 28.76], [1.33, 7.23, 28.66], [-1.31, 1.98, 39.24], [0.66, 9.19, 39.45], [0.65, 9.19, 37.22], [-1.31, 1.98, 37.24], [-1.31, 1.98, 35.13], [0.66, 9.19, 35.1], [0.65, 9.19, 32.94], [-1.31, 1.98, 33.01], [-1.32, 1.97, 30.87], [0.65, 9.19, 30.82], [0.64, 9.21, 28.75], [-1.34, 1.98, 28.71], [0.0, 4.6, 39.24], [-1.97, 3.94, 39.45], [-1.97, 3.94, 37.22], [0.0, 4.6, 37.24], [0.0, 4.6, 35.13], [-1.96, 3.94, 35.1], [-1.97, 3.94, 32.95], [0.0, 4.6, 33.01], [0.0, 4.59, 30.87], [-1.97, 3.94, 30.86], [-1.97, 3.94, 28.89], [-0.0, 4.57, 28.71]], "relaxed_positions_A": [[-1.96, 3.93, 6.63], [-3.93, 5.89, 7.58], [-3.93, 3.93, 9.24], [-1.96, 5.89, 9.24], [-1.97, 3.93, 10.88], [-3.93, 5.9, 11.78], [-1.97, 3.93, 13.83], [-3.93, 5.9, 14.68], [-3.93, 3.93, 16.26], [-1.97, 5.9, 16.26], [-1.97, 3.93, 17.83], [-3.93, 5.9, 18.68], [-1.97, 3.93, 20.73], [-3.93, 5.9, 21.53], [-3.94, 3.91, 23.22], [-1.99, 5.9, 23.22], [-1.97, 3.93, 24.71], [-3.99, 5.83, 25.78], [-1.96, 7.86, 6.63], [-3.93, 9.82, 7.58], [-3.93, 7.86, 9.24], [-1.96, 9.83, 9.24], [-1.97, 7.86, 10.88], [-3.93, 9.83, 11.78], [-1.97, 7.86, 13.83], [-3.93, 9.83, 14.68], [-3.93, 7.86, 16.26], [-1.97, 9.83, 16.26], [-1.97, 7.86, 17.83], [-3.93, 9.83, 18.68], [-1.97, 7.86, 20.73], [-3.93, 9.83, 21.55], [-3.93, 7.83, 23.21], [-1.93, 9.83, 23.21], [-1.96, 7.87, 24.71], [-3.93, 9.83, 25.66], [-5.89, 3.93, 6.63], [0.01, 1.96, 7.58], [-3.93, 11.79, 9.24], [-5.89, 5.89, 9.24], [-5.9, 3.93, 10.88], [0.0, 1.97, 11.78], [-5.9, 3.93, 13.83], [0.0, 1.97, 14.68], [0.0, 0.0, 16.26], [-5.9, 5.9, 16.26], [-5.9, 3.93, 17.83], [0.0, 1.97, 18.68], [-5.9, 3.93, 20.73], [0.0, 1.97, 21.53], [0.0, 0.03, 23.21], [-5.9, 5.9, 23.2], [-5.9, 3.94, 24.71], [0.06, 2.04, 25.78], [-5.89, 7.86, 6.63], [0.01, 5.89, 7.58], [0.01, 3.93, 9.24], [1.97, 5.89, 9.24], [-5.9, 7.86, 10.88], [0.0, 5.9, 11.78], [1.97, 3.93, 13.83], [0.0, 5.9, 14.68], [0.0, 3.93, 16.26], [1.97, 5.9, 16.26], [1.97, 3.93, 17.83], [0.0, 5.9, 18.68], [1.97, 3.93, 20.73], [-0.0, 5.9, 21.53], [0.0, 3.95, 23.22], [1.93, 5.9, 23.21], [-5.9, 7.86, 24.71], [-0.07, 5.96, 25.78], [1.97, 7.86, 6.63], [0.01, 9.82, 7.58], [0.01, 7.86, 9.24], [-1.96, 1.96, 9.24], [1.97, 7.86, 10.88], [-3.93, 1.97, 11.78], [1.97, 7.86, 13.83], [-3.93, 1.97, 14.68], [0.0, 7.86, 16.26], [-1.97, 1.97, 16.26], [1.97, 7.86, 17.83], [-3.93, 1.97, 18.68], [1.97, 7.86, 20.73], [0.0, 9.83, 21.53], [0.0, 7.86, 23.2], [-1.95, 1.96, 23.22], [1.96, 7.86, 24.71], [0.07, 9.77, 25.78], [-3.93, 9.84, 39.1], [1.96, 5.25, 39.31], [1.96, 5.25, 37.08], [-3.93, 9.84, 37.1], [-3.93, 9.84, 34.99], [1.97, 5.25, 34.95], [1.95, 5.25, 32.82], [-3.93, 9.84, 32.89], [-3.93, 9.84, 30.79], [1.97, 5.26, 30.7], [1.97, 5.26, 28.72], [-3.93, 9.84, 28.68], [-6.56, 4.6, 39.1], [3.27, 7.87, 39.31], [3.27, 7.87, 37.08], [-6.56, 4.59, 37.1], [-6.56, 4.6, 34.99], [3.28, 7.87, 34.95], [3.27, 7.88, 32.82], [-6.56, 4.59, 32.88], [-6.53, 4.62, 30.76], [3.28, 7.87, 30.7], [3.28, 7.87, 28.73], [-6.55, 4.58, 28.54], [-5.25, 7.22, 39.1], [0.65, 2.63, 39.31], [0.65, 2.63, 37.08], [-5.25, 7.22, 37.1], [-5.24, 7.22, 34.99], [0.65, 2.63, 34.95], [0.67, 2.62, 32.82], [-5.24, 7.23, 32.88], [-5.26, 7.19, 30.76], [0.64, 2.63, 30.68], [0.63, 2.61, 28.62], [-5.25, 7.24, 28.54], [-1.31, 8.53, 39.1], [-3.28, 7.87, 39.31], [-3.28, 7.87, 37.08], [-1.31, 8.53, 37.1], [-1.31, 8.53, 34.99], [-3.28, 7.87, 34.95], [-3.28, 7.86, 32.82], [-1.32, 8.53, 32.88], [-1.29, 8.51, 30.76], [-3.28, 7.88, 30.7], [-3.28, 7.88, 28.72], [-1.33, 8.52, 28.54], [-3.93, 3.28, 39.1], [-1.97, 10.49, 39.31], [-1.97, 10.49, 37.08], [-3.93, 3.28, 37.1], [-3.93, 3.29, 34.99], [-1.97, 10.49, 34.95], [-1.96, 10.5, 32.82], [-3.93, 3.29, 32.88], [-3.95, 3.29, 30.76], [-1.97, 10.49, 30.7], [-1.97, 10.49, 28.73], [-3.93, 3.31, 28.61], [-2.62, 5.91, 39.1], [-4.59, 5.25, 39.31], [-4.59, 5.25, 37.08], [-2.62, 5.91, 37.1], [-2.62, 5.91, 34.99], [-4.59, 5.25, 34.95], [-4.6, 5.26, 32.82], [-2.62, 5.9, 32.88], [-2.62, 5.92, 30.76], [-4.57, 5.25, 30.68], [-4.57, 5.27, 28.62], [-2.6, 5.91, 28.61], [1.31, 7.22, 39.1], [-0.66, 6.56, 39.31], [-0.66, 6.56, 37.08], [1.31, 7.22, 37.1], [1.31, 7.22, 34.99], [-0.66, 6.56, 34.95], [-0.65, 6.58, 32.82], [1.32, 7.22, 32.88], [1.28, 7.24, 30.76], [-0.66, 6.55, 30.68], [-0.63, 6.54, 28.62], [1.33, 7.22, 28.54], [-1.31, 1.97, 39.1], [0.65, 9.18, 39.31], [0.65, 9.18, 37.08], [-1.31, 1.97, 37.1], [-1.31, 1.98, 34.99], [0.65, 9.18, 34.95], [0.64, 9.17, 32.82], [-1.31, 1.98, 32.88], [-1.32, 1.96, 30.76], [0.65, 9.2, 30.68], [0.63, 9.2, 28.62], [-1.33, 1.98, 28.61], [-0.0, 4.6, 39.1], [-1.97, 3.94, 39.31], [-1.97, 3.94, 37.08], [-0.0, 4.59, 37.1], [-0.0, 4.6, 34.99], [-1.97, 3.94, 34.95], [-1.97, 3.94, 32.82], [-0.01, 4.59, 32.88], [0.01, 4.59, 30.76], [-1.97, 3.94, 30.7], [-1.97, 3.94, 28.75], [-0.0, 4.58, 28.61]], "largest_force_eV_per_A": 0.026}, "notes_on_the_results": {"warnings": ["The Fermi level has reached r²SCAN's own conduction band, whose carriers hold it back, so the barriers are less sure. The edges are read just behind the relaxed atoms.", "A negative barrier's size isn't reliable, since the edges were corrected after the charge had settled, and the k-mesh misses the band's extremum. It means that there is little or no barrier, and that the other is about the gap."]}, "run_times": ["structure search with the learned potential PET-MAD and D3 (198 atoms): 232 s on 16 vCPUs (AMD EPYC).", "r²SCAN+rVV10 potentials and edges of a bulk crystal in our DFT code (6 atoms): 4 s on 16 vCPUs (AMD EPYC).", "HSE06 band edges of a bulk crystal in our DFT code (6 atoms): 16 s on 16 vCPUs (AMD EPYC).", "r²SCAN+rVV10 relaxation of a slab in our DFT code, 3 runs (90 to 198 atoms): 50 to 385 s each on 16 vCPUs (AMD EPYC, Intel Xeon).", "r²SCAN+rVV10 single point of a slab in our DFT code (198 atoms): 689 s on 60 vCPUs (Intel Xeon).", "r²SCAN+rVV10 single point of a slab in our DFT code, 2 runs (90 to 108 atoms): 38 to 76 s each on 16 vCPUs (AMD EPYC)."]}